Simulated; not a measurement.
{"series": "Wet etching by HF with H₃O⁺, with 3 further water molecules: Si–NHSiH₃, with NH₂ or CH₃ on the centre", "what_changes": "the number of CH₃ groups on the centre", "about": "These values are gathered from the members' own records, and the series may have further members that aren't given here. A pair of members is compared in the methods that have both. The methods disagree on it if two put it in opposite orders, each by more than any stated margin, and it's otherwise too close to tell if one is within that margin. Signs are counted likewise. A percentage is null where the mean size is within the margin. Agreement between methods doesn't show that they're right.", "quantities": [{"quantity": "the free-energy barrier at 25 °C, in kJ/mol, as the largest rise from the separate reactants, their complex or an intermediate", "methods_and_checks": ["Each cluster is a free molecule, whose name gives the bond that breaks after a dash, or as atoms 1 and 2 of its SMILES, and one step's rate isn't a film's etch rate. The functionals' values are def2-TZVPD single points by PySCF 2.15.1, in SMD water unless another continuum is named, on B3LYP-D4's structures, which a learned potential proposed, and with B3LYP-D4's vibrations. Any CCSD(T) is Psi4 1.11's DLPNO, with MP2's correction to the basis limit and ωB97M-V's solvation. The separate reactants are the cluster alone, and the etchant with its waters, each at 1 mol/L but for water, which is pure. Every method's barrier is along the path whose top is the lowest found by ωB97M-V, though it may start from a minimum beside that path, and every method's highest free energy is on that same path, which needn't be the lowest by the other methods. These calculations missed their check against measurements. ωB97M-V's barriers are 13 kJ/mol (17%) off on average for molecules in water, and order 49 of 53 clearly different pairs rightly, but its differences are about as far off as the measured ones are large. Against films' etch rates it's 27 kJ/mol (30%) off for Si, Ge and their compounds, and 44 (54%) too low for metals' oxides. It orders only 24 of 35 clear pairs of films rightly, and wrongly makes nitride faster than silica in dilute HF, and Ge slower than Si in H₂O₂.", "The etchant's parts start together, and the cost of bringing them together from a dilute bath is left out."]}, {"quantity": "the path's highest free energy above the separate reactants at 25 °C, in kJ/mol", "methods_and_checks": ["Each cluster is a free molecule, whose name gives the bond that breaks after a dash, or as atoms 1 and 2 of its SMILES, and one step's rate isn't a film's etch rate. The functionals' values are def2-TZVPD single points by PySCF 2.15.1, in SMD water unless another continuum is named, on B3LYP-D4's structures, which a learned potential proposed, and with B3LYP-D4's vibrations. Any CCSD(T) is Psi4 1.11's DLPNO, with MP2's correction to the basis limit and ωB97M-V's solvation. The separate reactants are the cluster alone, and the etchant with its waters, each at 1 mol/L but for water, which is pure. Every method's barrier is along the path whose top is the lowest found by ωB97M-V, though it may start from a minimum beside that path, and every method's highest free energy is on that same path, which needn't be the lowest by the other methods. These calculations missed their check against measurements. ωB97M-V's barriers are 13 kJ/mol (17%) off on average for molecules in water, and order 49 of 53 clearly different pairs rightly, but its differences are about as far off as the measured ones are large. Against films' etch rates it's 27 kJ/mol (30%) off for Si, Ge and their compounds, and 44 (54%) too low for metals' oxides. It orders only 24 of 35 clear pairs of films rightly, and wrongly makes nitride faster than silica in dilute HF, and Ge slower than Si in H₂O₂.", "The etchant's parts start together, and the cost of bringing them together from a dilute bath is left out."], "members": [{"member": "Si(NH₂)₃–NHSiH₃", "ωB97M-V": -27.4, "PBE0-D3(BJ)": -22.6, "r²SCAN-D4": -25.5, "LC-ωPBE-D3(BJ)": -26.1, "CCSD(T)": -23.8, "ωB97M-V in C-PCM": -28.6}, {"member": "Si(CH₃)(NH₂)₂–NHSiH₃", "ωB97M-V": -29.3, "PBE0-D3(BJ)": -24.5, "r²SCAN-D4": -27.1, "LC-ωPBE-D3(BJ)": -28.2, "ωB97M-V in C-PCM": -29.4}, {"member": "Si(CH₃)₂(NH₂)–NHSiH₃", "ωB97M-V": -16.6, "PBE0-D3(BJ)": -12.0, "r²SCAN-D4": -14.9, "LC-ωPBE-D3(BJ)": -14.2, "ωB97M-V in C-PCM": -18.2}, {"member": "Si(CH₃)₃–NHSiH₃", "ωB97M-V": 18.9, "PBE0-D3(BJ)": 26.7, "r²SCAN-D4": 24.9, "LC-ωPBE-D3(BJ)": 21.7, "ωB97M-V in C-PCM": 24.2}], "agreement": {"margin": 4.0, "all methods": {"on_each_member's_sign": {"agree": 4, "disagree": 0}, "on_each_pair's_order": {"agree": 5, "disagree": 0, "too_close_to_tell": 1}}, "PBE0-D3(BJ) against ωB97M-V": {"on_each_member's_sign": {"agree": 4, "disagree": 0}, "on_each_pair's_order": {"agree": 5, "disagree": 0, "too_close_to_tell": 1}, "mean_difference": 5.5, "mean_absolute_difference_as_percent_of_the_mean_size": 23.9, "mean_absolute_difference_in_changes_between_members_as_percent_of_their_mean_size": 6.2}, "r²SCAN-D4 against ωB97M-V": {"on_each_member's_sign": {"agree": 4, "disagree": 0}, "on_each_pair's_order": {"agree": 5, "disagree": 0, "too_close_to_tell": 1}, "mean_difference": 2.95, "mean_absolute_difference_as_percent_of_the_mean_size": 12.8, "mean_absolute_difference_in_changes_between_members_as_percent_of_their_mean_size": 8.5}, "LC-ωPBE-D3(BJ) against ωB97M-V": {"on_each_member's_sign": {"agree": 4, "disagree": 0}, "on_each_pair's_order": {"agree": 5, "disagree": 0, "too_close_to_tell": 1}, "mean_difference": 1.9, "mean_absolute_difference_as_percent_of_the_mean_size": 8.2, "mean_absolute_difference_in_changes_between_members_as_percent_of_their_mean_size": 4.0}, "ωB97M-V in C-PCM against ωB97M-V": {"on_each_member's_sign": {"agree": 4, "disagree": 0}, "on_each_pair's_order": {"agree": 5, "disagree": 0, "too_close_to_tell": 1}, "mean_difference": 0.6, "mean_absolute_difference_as_percent_of_the_mean_size": 8.9, "mean_absolute_difference_in_changes_between_members_as_percent_of_their_mean_size": 14.0}}}]}